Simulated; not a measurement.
{"property": "nucleation of a metal on a surface: a small cluster, flat against heaped", "metal": "Au", "atoms": 5, "substrate": "α-cristobalite SiO₂(101) with 2.4 OSiMe₃ and 2.4 OH per nm²", "series": ["Au clusters on α-cristobalite SiO₂(101) with 2.4 OSiMe₃ and 2.4 OH per nm², by the number of atoms", "Clusters of 5 atoms on α-cristobalite SiO₂(101) with 2.4 OSiMe₃ and 2.4 OH per nm², by the metal", "Clusters of 5 Au atoms, by the substrate"], "slab": "The slab was cut from the bulk crystal, with two sheets of tetrahedra. Its lowest layers are held at the bulk's places, and their cut bonds are capped with H. Its top was annealed with the learned potential PET-MAD-S 1.6, and r²SCAN+rVV10 then chose among several forms. SiMe₃ took the place of H in half of the silanols. Its cell has 160 atoms. The groups are crowded, and this is one of several ways to place them.", "method": "Plane-wave PAW DFT, with a dipole correction, a 2×2 k-mesh and 0.03 eV of Gaussian smearing, from which the energies are extrapolated to none. r²SCAN+rVV10 (cutoff 570 eV) chose the structures. PBEsol (510 eV) and rev-vdW-DF2 (510 eV) relaxed those again wherever they give a value, with no wider search. All are on r²SCAN+rVV10's lattice. In the DFT code each final energy had a search for lower electronic states with collinear spins, which doesn't try every magnetic order. There is no spin–orbit, zero-point or thermal term, and no vibrations were calculated. The free atom is in each method's lowest state, which needn't be the real atom's.", "search": "The learned potentials PET-MAD-S v1.6.0 and PET-OMat-S v1.0.0 (with D3) and a third one relaxed 550 random, grown and altered starts, some of them as deep as the lone adatom, and any that split or came within 4.3 Å of its periodic image was dropped. r²SCAN+rVV10 at 450 eV on a 1×1 k-mesh shifted off Γ began to relax 40 of their low structures, and went on with 14, of which 6 had the full settings. A potential also chose some of the relaxations' steps, but every structure here ends on DFT's own forces (at most 0.06 eV/Å, or 0.08 in the other relaxed methods). PBEsol's values for the flat cluster of 3 are from another structure, which another search had chosen, and which is 0.12 eV lower in that method.", "definitions": "A cluster is heaped if an atom sits on top of others, or stands over 1.2 Å above one and clearly further from the slab, so an upright one counts. Any other is called flat, and can be tilted, puckered or even three-dimensional. Either may be a saddle. One under which a bond of the slab has parted counts apart, as reacted. Reactions, alloying and defects weren't searched for. But for their difference, the energies are of the lower of flat and heaped, and a positive binding is a gain.", "known_errors": "This method missed our own marks against measurements. In r²SCAN+rVV10, dimers' binding on metals had a median error of 47% (0.09 eV; always guessing the measured median gives 34%), too strong in 6 of 14, with the right sign in 10 of 11 changes over 0.1 eV. Lone atoms' binding, nearly all on metals, had a median error of 26% (0.53 eV; always guessing the measured median gives 15%), too strong in 21 of 26, with the right sign in 48 of 62 changes over 0.1 eV. Whether the flat cluster of six is the lower gave the observed wetting in 50 of 59 pairs, and wrongly said 'wets' in 9 and 'does not wet' in 0, while guessing that metals alone are wetted gets 50. No nitride, silica or passivated face was among these. A search of twice the effort from another seed, on 25 random pairs of this sort, ended over 0.1 eV lower for 8 of 129 structures and as much higher for 1 (by at most 1.2 eV, or 11% of that one's binding against free atoms). It found 6 forms that the first hadn't, and missed 3. With a denser mesh (and a metal one layer thicker) or a wider sheet, the binding per atom of 12 clusters of four against free atoms moved by at most 0.09 eV (2%). Heaped less flat moved by at most 0.11 eV (10% of its mean size), but for one case whose new search missed the lowest heap, by 2.0 eV.", "doubts": ["Some of these results are doubtful; see the notes after them."], "note": "Its flat form's atoms differ in height by 1.7 Å, so that form isn't a level layer.", "energies_eV": {"heaped less flat, for the whole cluster (positive if flat is lower)": {"r²SCAN+rVV10": 0.02, "PBEsol": -0.01}, "binding per atom, against lone adatoms": {"r²SCAN+rVV10": 1.53, "PBEsol": 1.68, "rev-vdW-DF2": 1.47}, "binding of the last atom, against a lone adatom": {"r²SCAN+rVV10": 1.45, "PBEsol": 1.54, "rev-vdW-DF2": 1.35}, "energy per atom over the bulk metal": {"r²SCAN+rVV10": 1.61, "PBEsol": 1.62, "rev-vdW-DF2": 1.44}, "binding per atom, against free atoms": {"r²SCAN+rVV10": 2.21, "PBEsol": 2.11, "rev-vdW-DF2": 1.93}, "binding against two clusters, of 3 and 2 atoms": {"r²SCAN+rVV10": 1.02, "PBEsol": 0.95, "rev-vdW-DF2": 1.08}}, "agreement_on_the_sign": {"heaped less flat, for the whole cluster (positive if flat is lower)": "too close to tell, as a value is within 0.05 eV of zero", "binding per atom, against lone adatoms": "all 3 methods agree"}, "changes_of_form": ["In rev-vdW-DF2 the flat cluster became heaped."], "structures_in_r²SCAN+rVV10": {"surface_cell_ang": [[12.86, 0.0], [-2.05, 12.69]], "flat": {"shape": "planar", "raised_atoms": 0, "distances_between_neighbours_ang": [2.59, 2.6, 2.65, 2.67, 2.68, 2.7, 2.77], "each_atom's_nearest_in_the_slab_ang": ["H 2.77, H 2.84, H 2.85, H 3.09", "H 2.35, H 2.51", "H 2.42, H 2.57, H 2.67, C 2.76", "O 2.64, H 2.66, H 2.76, H 2.80, H 2.95", "H 2.58, H 2.81, H 2.87"], "heights_over_the_clean_slab's_highest_atom_but_H_ang": [-0.63, -0.4, -0.68, -1.98, -2.11], "largest_move_of_a_slab_atom_but_H_ang": 2.18, "bader_charge_e": -0.04, "atoms'_Hirshfeld_moments_muB": [0.2, 0.2, 0.1, 0.1, 0.2], "moment_of_the_cell_muB": 1.0, "highest_filled_and_lowest_empty_level_on_the_mesh_from_the_vacuum_eV": [-4.67, -4.16], "binding_within_the_cluster_lifted_off_and_frozen_eV": 9.36, "binding_of_that_frozen_cluster_to_the_slab_eV": 1.7, "distance_to_its_periodic_image_ang": 8.6, "atoms_from_its_middle_ang": ["Au -1.91 1.86 0.53", "Au 0.28 0.50 0.76", "Au 2.69 -0.42 0.48", "Au 0.67 -1.59 -0.82", "Au -1.73 -0.35 -0.95"], "nearest_slab_atoms_ang": ["H 1.67 2.31 0.15", "H 4.77 0.31 -0.52", "H -0.01 1.48 -1.54", "H 3.30 -0.93 -1.97", "O 0.19 -2.72 -3.16", "H 1.86 -3.75 0.18", "H 5.24 -0.05 1.19", "C 5.43 -0.28 0.14", "H -0.61 -2.98 1.19", "H -4.23 2.00 -0.98", "H 0.81 -4.37 -1.12", "H 5.29 -1.34 -0.05", "H -3.62 -2.41 -0.71", "H -3.63 -0.31 1.20", "H 4.00 1.80 1.71", "O -3.52 0.43 -3.20", "C 1.81 -4.40 -0.70", "H -0.63 4.63 1.00", "H 2.53 -4.01 -1.44", "O 1.20 -0.31 -3.69", "O 4.00 -1.53 -2.23", "O -1.41 -4.09 -1.60", "O 0.40 1.87 -2.32", "C 1.97 3.37 0.10"]}, "heaped": {"shape": "planar", "raised_atoms": 2, "distances_between_neighbours_ang": [2.54, 2.55, 2.61, 2.69, 2.71, 2.8], "each_atom's_nearest_in_the_slab_ang": ["H 2.13, C 2.57", "H 2.73, H 2.95", "O 2.28", "H 2.61, H 2.84, H 2.87", "H 2.31, H 2.43, H 2.49"], "heights_over_the_clean_slab's_highest_atom_but_H_ang": [-1.38, 0.5, -2.08, -0.19, -1.11], "largest_move_of_a_slab_atom_but_H_ang": 0.77, "bader_charge_e": -0.07, "atoms'_Hirshfeld_moments_muB": [0.1, 0.4, 0.2, 0.1, 0.1], "moment_of_the_cell_muB": 1.0, "highest_filled_and_lowest_empty_level_on_the_mesh_from_the_vacuum_eV": [-4.7, -4.08], "binding_within_the_cluster_lifted_off_and_frozen_eV": 8.54, "binding_of_that_frozen_cluster_to_the_slab_eV": 2.51, "distance_to_its_periodic_image_ang": 7.0, "atoms_from_its_middle_ang": ["Au -2.87 1.15 -0.52", "Au -1.22 0.18 1.35", "Au -0.49 0.58 -1.23", "Au 1.14 -0.68 0.66", "Au 3.44 -1.24 -0.26"], "nearest_slab_atoms_ang": ["H -4.98 1.02 -0.79", "O 1.38 0.15 -2.44", "H 2.00 -0.26 -1.77", "H 4.23 -2.55 -2.15", "H 5.74 -1.96 0.33", "C -5.28 2.05 -0.50", "H -4.97 2.29 0.52", "H -4.89 2.78 -1.21", "H -3.23 -1.59 0.86", "H -0.99 -2.40 -0.06", "H 3.94 1.26 1.02", "H 6.14 -1.19 -1.22", "H 1.58 2.16 0.54", "H -1.18 3.48 -0.21", "O -1.59 1.35 -3.92", "O -2.51 3.39 -2.56", "C 6.55 -1.52 -0.27", "H 5.50 0.53 1.39", "H -0.19 -2.62 -1.61", "O 5.17 1.03 -1.81", "O 4.96 -3.11 -2.45", "H 1.93 -4.20 -0.25", "H 1.05 -3.99 1.25", "C 5.02 1.45 1.05"]}}, "lone_adatom": {"binding_against_the_free_atom_eV": {"r²SCAN+rVV10": 0.68, "PBEsol": 0.42, "rev-vdW-DF2": 0.46}, "in_r²SCAN+rVV10": {"each_atom's_nearest_in_the_slab_ang": ["H 2.34, O 2.53"], "heights_over_the_clean_slab's_highest_atom_but_H_ang": [-1.78], "largest_move_of_a_slab_atom_but_H_ang": 0.55, "bader_charge_e": 0.01, "atoms'_Hirshfeld_moments_muB": [0.7], "moment_of_the_cell_muB": 1.0, "highest_filled_and_lowest_empty_level_on_the_mesh_from_the_vacuum_eV": [-5.14, -3.98]}}, "free_atom's_unpaired_electrons": {"r²SCAN+rVV10": 1.0, "PBEsol": 1.0, "rev-vdW-DF2": 1.0, "HSE06+D3(BJ)": 1.0}, "bulk_metal_cohesive_energy_eV": {"r²SCAN+rVV10": 3.82, "PBEsol": 3.73, "rev-vdW-DF2": 3.37}, "clean_slab_in_r²SCAN+rVV10": {"band_edges_from_the_vacuum_on_a_2x2_mesh_through_Gamma_eV": [-6.86, -0.93]}, "other_runs": "Those of the lone adatom, the clean slab and the other references are in this pair's record of two atoms, and each smaller cluster's in its own.", "notes_on_the_results": {"doubts": ["Under the lone adatom, a slab atom over 4.5 Å away moved by 0.4 Å, so its energy may include a change of the surface itself.", "The lone adatom lies 1.8 Å below the slab's highest atom but H, and so in the surface or a hollow of it.", "Under the flat cluster of 4, a slab atom over 4.5 Å away moved by 0.8 Å, so its energy may include a change of the surface itself.", "An atom of the flat cluster of 4 lies 1.8 Å below the slab's highest atom but H, and so in the surface or a hollow of it.", "Under the heaped cluster of 4, a slab atom over 4.5 Å away moved by 0.7 Å, so its energy may include a change of the surface itself.", "An atom of the heaped cluster of 4 lies 1.8 Å below the slab's highest atom but H, and so in the surface or a hollow of it.", "Under the flat cluster, a slab atom over 4.5 Å away moved by 0.8 Å, so its energy may include a change of the surface itself.", "An atom of the flat cluster lies 2.1 Å below the slab's highest atom but H, and so in the surface or a hollow of it.", "Under the heaped cluster, a slab atom over 4.5 Å away moved by 0.7 Å, so its energy may include a change of the surface itself.", "An atom of the heaped cluster lies 2.1 Å below the slab's highest atom but H, and so in the surface or a hollow of it."]}, "run_times": ["relaxations with a learned potential, and not DFT, 5 runs (165 atoms): 2 to 35 s each on one shared H100.", "search for a cluster's structures on the learned potential PET-MAD-S v1.6.0 (165 atoms): 1,060 s on 8 vCPUs (Intel Xeon).", "search for a cluster's structures on the learned potential PET-OMat-S v1.0.0 (165 atoms): 1,200 s on 8 vCPUs (Intel Xeon).", "r²SCAN+rVV10 points of a first look at a cluster, in the DFT code, 11 runs (165 atoms): 12 to 21 s each on one H100.", "r²SCAN+rVV10 points of a first look at a cluster (first steps chosen on PET-MAD-S v1.6.0, corrected to them), in the DFT code, 12 runs (165 atoms): 21 to 40 s each on one H100.", "r²SCAN+rVV10 points of a first look at a cluster (first steps chosen on PET-OMat-S v1.0.0, corrected to them), in the DFT code, 17 runs (165 atoms): 18 to 34 s each on one H100.", "r²SCAN+rVV10 points that relax a cluster, in the DFT code, 5 runs (165 atoms): 14 to 16 s each on one H100.", "r²SCAN+rVV10 points that relax a cluster (first steps chosen on PET-OMat-S v1.0.0, corrected to them), in the DFT code, 4 runs (165 atoms): 36 to 57 s each on one H100.", "r²SCAN+rVV10 points that relax a cluster (first steps chosen on PET-MAD-S v1.6.0, corrected to them), in the DFT code, 5 runs (165 atoms): 17 to 41 s each on one H100.", "r²SCAN+rVV10 points that relax a cluster, with the search for lower states, in the DFT code, 4 runs (165 atoms): 24 to 35 s each on one H100.", "search for a cluster's structures at the lone adatom's depth, on the learned potential PET-MAD-S v1.6.0, 3 runs (165 atoms): 523 to 831 s each on 16 vCPUs (AMD EPYC).", "search for a cluster's structures at the lone adatom's depth, on the learned potential PET-OMat-S v1.0.0, 3 runs (165 atoms): 377 to 440 s each on 16 vCPUs (Intel Xeon).", "r²SCAN+rVV10 points that relax a cluster, with the search for lower states (first steps chosen on PET-MAD-S v1.6.0, corrected to them), in the DFT code, 2 runs (165 atoms): 39 to 46 s each on one H100.", "PBEsol points that relax a cluster, with the search for lower states (first steps chosen on PET-MAD-S v1.6.0, corrected to them), in the DFT code (165 atoms): 92 s on one H100.", "rev-vdW-DF2 points that relax a cluster, with the search for lower states (first steps chosen on PET-MAD-S v1.6.0, corrected to them), in the DFT code (165 atoms): 61 s on one H100.", "r²SCAN+rVV10 single points of a cluster lifted off its slab, with the search for lower states, in the DFT code, 2 runs (5 atoms): 11 to 18 s each on one H100.", "PBEsol points that relax a cluster, with the search for lower states, in the DFT code (165 atoms): 46 s on one H100.", "rev-vdW-DF2 points that relax a cluster, with the search for lower states, in the DFT code (165 atoms): 32 s on one H100."]}